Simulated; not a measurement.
{"material": "I-42d ZnSnP₂(110) on F-43m GaAs(110)", "family": "junctions of semiconductors and insulators", "design": {"substrate": "GaAs", "film": "ZnSnP2", "fit": 1}, "method": "One abrupt interface between two stoichiometric slabs in vacuum, at 0 K, with the film strained to the substrate. Indices are on the axes of each space group's standard setting. Each crystal was relaxed beforehand in r²SCAN+rVV10 in VASP. The learned potential PET-MAD ranked its faces and endings, and with D3 chose the arrangement, and but for magnetic metals and some other magnets set the film's thinning and inner displacements and each slab's far face, which DFT holds as they are. r²SCAN+rVV10 in our DFT code (PAW, 480 eV, dipole correction) relaxed up to 6 Å on each side of the interface, and the same atoms of each slab alone, for up to three pairs of endings. The values are those of the pair with the highest work of separation less the cost of its two cuts, which is the potential's less what the bare slabs gain in DFT. Band edges are those of the unstrained bulk crystals in HSE06, plus any spin–orbit shift from r²SCAN in VASP, lined up by the atoms' potentials in each slab's middle, and followed to the interface along any field there.", "check_against_measurements": {"summary": "The valence offsets were compared with published measurements on 103 pairs, whatever face was measured, and the conduction offsets on 40, many of them derived from measured gaps. They were 0.91 and 0.93 eV off (root mean square). Half of the valence offsets were within 0.38 eV, but 19 missed by over 1 eV, and the worst by 3.9 eV. Sorted afterwards, those with a face that is said to be made neutral by a partly filled plane, or with a warning of a field, did no better than predicting no change, and those with a gap of over 6 eV were about 1.2 eV off. The work and the dipole are unchecked. About a fifth of the library was added after this comparison: most of its magnets, ordered alloys and semimetals, every crystal of over 24 atoms, and those with Pr, Nd or a noble gas.", "properties": {"valence offset": {"bar": "missed, with a mean error in a change of 0.92 eV, against a bar of 0.35 and 1.76 for predicting no change", "least_change_taken_as_resolved": "0.95 eV"}, "conduction offset": {"bar": "missed, with a mean error in a change of 0.70 eV, against a bar of 0.35 and 1.42 for predicting no change", "least_change_taken_as_resolved": "0.95 eV"}}}, "known_limit": "Our DFT code often warns that a k-mesh, which is shifted off Γ, lacks the crystal's symmetry. For 107 bulk crystals with that warning, the HSE06 gaps were within 0.1 eV of VASP's. Its effect on the slabs is untested.", "warnings": ["Nothing tests how far the two crystals would react in time, or whether this interface could be grown. Other faces, endings or oxygen contents can give very different values."], "substrate": {"formula": "GaAs", "space_group": "F-43m", "lattice_lengths_A": [5.65, 5.65, 5.65], "face": "(110)", "cells_in_the_ending": 1, "outer_planes_before_relaxing": "GaAs, GaAs at 2.0 Å", "on_the_relaxed_bare_face": "each element's outermost atom lies at a depth of 0.0 Å for As and 0.7 Å for Ga", "hse06_gap_eV": 1.31, "r2scan_rvv10_gap_without_spin_orbit_coupling_eV": 1.02, "spin_orbit_coupling_included": true, "bare_ionisation_energy_eV": 5.17, "bare_electron_affinity_eV": 3.87}, "film": {"formula": "ZnSnP2", "space_group": "I-42d", "lattice_lengths_A": [5.631, 5.631, 11.285], "face": "(110)", "cells_in_the_ending": 1, "outer_planes_before_relaxing": "ZnSnP₂, ZnSnP₂ at 2.1 Å", "on_the_relaxed_bare_face": "each element's outermost atom lies at a depth of 0.0 Å for P, 0.6 Å for Sn and 0.7 Å for Zn", "note": "The lattice lengths are the unstrained crystal's, and the bare levels the strained film's.", "hse06_gap_eV": 1.72, "r2scan_rvv10_gap_without_spin_orbit_coupling_eV": 1.29, "spin_orbit_coupling_included": true, "bare_ionisation_energy_eV": 5.62, "bare_electron_affinity_eV": 3.9}, "fit": "1 cell of ZnSnP₂(110) on 2 of GaAs(110), with [1-1-1] along [1-1-2], in 45.1 Å² and 96 atoms; the film is strained by +0.3% and +0.1% in the plane and −0.1% along its normal", "values": {"valence_offset_eV": -0.38, "conduction_offset_eV": 0.03, "work_of_separation_J_per_m2": 1.81, "shortest_distance_across_A": 2.34, "interface_dipole_eV": 0.07, "alignment": "between types I and II, as the two conduction edges are nearly level"}, "standard_errors": {}, "definitions": {"valence_offset_eV": "The film's valence edge less the substrate's.", "conduction_offset_eV": "The film's conduction edge less the substrate's.", "work_of_separation_J_per_m2": "The energy to part the interface into two relaxed slabs, with the film still strained.", "shortest_distance_across_A": "The shortest distance between an atom of the substrate and one of the film.", "interface_dipole_eV": "How far joining raises the film's levels against the substrate's, from where a common vacuum level puts them."}, "search": ["the learned potential PET-MAD, with D3's dispersion, relaxed 32 placings, and has a work of separation of 1.77 J/m² for this one", "GaAs ends, before relaxing and in one cell of its face, in GaAs, GaAs at 2.0 Å", "ZnSnP₂ ends, before relaxing and in one cell of its face, in ZnSnP₂, ZnSnP₂ at 2.1 Å"], "other_endings": [], "bonding": "shortest distance across 2.34 Å (P–Ga, the film's atom first); contacts within 1.17 times their covalent radii and 0.7 Å of both atoms' shortest: P–Ga 4.4 per nm² at 2.34–2.38 Å, Zn–As 2.2 per nm² at 2.44 Å, Sn–As 2.2 per nm² at 2.61 Å", "structure": {"cell_A": [[3.995, 5.65, 0.0], [-3.995, 5.65, 0.0], [0.0, 0.0, 60.48]], "symbols": "Ga As Ga As Ga As Ga As Ga As Ga As Ga As Ga As Ga As Ga As Ga As Ga As Ga As Ga As Ga As Ga As Ga As Ga As Ga As Ga As Ga As Ga As Ga As Ga As P Zn Sn P P Zn Sn P P Zn Sn P P Zn Sn P P Zn Sn P P Zn Sn P P Zn Sn P P Zn Sn P P Zn Sn P P Zn Sn P P Zn Sn P P Zn Sn P", "substrate_atoms": 48, "positions_from_the_learned_potential_A": [[-2.0, 8.07, 7.77], [-0.01, 1.23, 7.1], [-0.0, 0.01, 9.25], [1.99, 4.25, 9.35], [-2.0, 8.46, 11.35], [-0.0, 1.39, 11.32], [-3.99, 5.65, 13.33], [2.0, 4.24, 13.33], [2.0, 2.82, 15.33], [-0.0, 1.41, 15.33], [0.0, 0.0, 17.33], [2.0, 4.24, 17.33], [2.0, 2.82, 19.32], [0.0, 1.41, 19.32], [0.0, 0.0, 21.32], [2.0, 4.24, 21.32], [2.0, 2.82, 23.32], [-0.0, 1.41, 23.32], [3.99, 5.65, 25.32], [2.0, 4.24, 25.31], [2.01, 2.85, 27.32], [0.01, 1.42, 27.31], [3.93, 5.61, 29.28], [1.99, 4.17, 29.35], [1.99, 8.07, 7.77], [-0.01, 6.88, 7.1], [-0.0, 5.66, 9.25], [-2.0, 4.25, 9.35], [2.0, 8.46, 11.35], [-0.0, 7.04, 11.32], [0.0, 5.65, 13.33], [-2.0, 4.24, 13.33], [2.0, 8.47, 15.33], [-0.0, 7.06, 15.33], [-0.0, 5.65, 17.33], [-2.0, 4.24, 17.33], [2.0, 8.47, 19.32], [0.0, 7.06, 19.32], [0.0, 5.65, 21.32], [-2.0, 4.24, 21.32], [2.0, 8.47, 23.32], [0.0, 7.06, 23.32], [0.0, 5.65, 25.32], [-2.0, 4.24, 25.3], [2.0, 8.45, 27.27], [-0.01, 7.06, 27.32], [0.06, 5.65, 29.33], [-1.99, 4.28, 29.23], [2.04, 3.99, 53.32], [0.05, 10.8, 52.73], [-0.09, 5.14, 52.76], [-2.09, 3.93, 53.38], [-0.11, 1.29, 51.24], [2.0, 8.41, 51.29], [-2.0, 8.31, 51.17], [0.11, 6.95, 51.07], [-1.92, 4.09, 49.28], [-0.0, 5.51, 49.15], [-0.01, 11.16, 49.16], [1.9, 4.09, 49.08], [-0.09, 6.93, 47.27], [-2.0, 8.34, 47.18], [1.99, 8.34, 47.18], [0.08, 1.28, 47.1], [2.08, 4.11, 45.28], [-0.01, 11.17, 45.19], [-0.01, 5.51, 45.19], [-2.09, 4.1, 45.11], [-0.09, 1.28, 43.29], [1.99, 8.34, 43.2], [-2.0, 8.34, 43.2], [0.08, 6.93, 43.12], [-1.92, 4.11, 41.3], [-0.01, 5.52, 41.21], [-0.01, 11.16, 41.21], [1.9, 4.1, 41.13], [-0.09, 6.93, 39.31], [-2.0, 8.34, 39.22], [1.99, 8.34, 39.22], [0.08, 1.28, 39.14], [2.08, 4.11, 37.32], [-0.01, 11.17, 37.24], [-0.01, 5.51, 37.23], [-2.09, 4.1, 37.15], [-0.09, 1.28, 35.33], [1.98, 8.34, 35.26], [-2.0, 8.33, 35.26], [0.08, 6.92, 35.15], [-1.91, 4.11, 33.36], [0.0, 5.53, 33.23], [-0.01, 11.15, 33.27], [1.9, 4.1, 33.19], [-0.09, 6.9, 31.31], [-1.94, 8.35, 31.29], [1.95, 8.34, 31.3], [0.09, 1.34, 31.23]], "relaxed_positions_A": [[-2.0, 8.07, 7.77], [-0.01, 1.23, 7.1], [-0.0, 0.01, 9.25], [1.99, 4.25, 9.35], [-2.0, 8.46, 11.35], [-0.0, 1.39, 11.32], [-3.99, 5.65, 13.33], [2.0, 4.24, 13.33], [2.0, 2.82, 15.33], [0.0, 1.41, 15.33], [0.0, 0.0, 17.33], [2.0, 4.24, 17.33], [2.0, 2.82, 19.32], [0.0, 1.41, 19.32], [0.0, 0.0, 21.32], [2.0, 4.24, 21.32], [2.0, 2.82, 23.32], [0.0, 1.41, 23.32], [3.99, 5.65, 25.32], [2.0, 4.23, 25.31], [2.0, 2.85, 27.32], [0.01, 1.41, 27.32], [3.93, 5.61, 29.29], [1.99, 4.17, 29.35], [1.99, 8.07, 7.77], [-0.01, 6.88, 7.1], [-0.0, 5.66, 9.25], [-2.0, 4.25, 9.35], [2.0, 8.46, 11.35], [-0.0, 7.04, 11.32], [0.0, 5.65, 13.33], [-2.0, 4.24, 13.33], [2.0, 8.47, 15.33], [0.0, 7.06, 15.33], [0.0, 5.65, 17.33], [-2.0, 4.24, 17.33], [2.0, 8.47, 19.32], [0.0, 7.06, 19.32], [0.0, 5.65, 21.32], [-2.0, 4.24, 21.32], [2.0, 8.47, 23.32], [0.0, 7.06, 23.32], [0.01, 5.65, 25.32], [-2.0, 4.24, 25.3], [1.99, 8.44, 27.27], [-0.01, 7.05, 27.32], [0.06, 5.66, 29.34], [-1.99, 4.27, 29.23], [2.05, 4.0, 53.34], [0.05, 10.81, 52.75], [-0.09, 5.14, 52.77], [-2.08, 3.94, 53.4], [-0.11, 1.3, 51.26], [2.0, 8.41, 51.31], [-1.99, 8.32, 51.19], [0.12, 6.96, 51.09], [-1.92, 4.1, 49.3], [-0.0, 5.51, 49.17], [-0.01, 11.17, 49.18], [1.91, 4.1, 49.1], [-0.09, 6.94, 47.29], [-2.0, 8.35, 47.2], [1.99, 8.35, 47.2], [0.08, 1.29, 47.12], [2.08, 4.11, 45.3], [-0.0, 11.18, 45.21], [-0.0, 5.52, 45.21], [-2.09, 4.11, 45.13], [-0.09, 1.29, 43.31], [2.0, 8.35, 43.22], [-2.0, 8.35, 43.22], [0.08, 6.94, 43.14], [-1.91, 4.11, 41.32], [-0.0, 5.53, 41.23], [-0.0, 11.17, 41.23], [1.91, 4.11, 41.15], [-0.09, 6.94, 39.33], [-2.0, 8.35, 39.24], [1.99, 8.35, 39.24], [0.08, 1.29, 39.16], [2.08, 4.11, 37.34], [-0.0, 11.18, 37.25], [-0.0, 5.52, 37.25], [-2.09, 4.11, 37.17], [-0.09, 1.29, 35.35], [1.99, 8.34, 35.27], [-2.0, 8.34, 35.27], [0.08, 6.93, 35.17], [-1.9, 4.12, 33.37], [-0.0, 5.54, 33.24], [-0.01, 11.15, 33.28], [1.9, 4.11, 33.19], [-0.09, 6.9, 31.32], [-1.94, 8.35, 31.3], [1.94, 8.34, 31.31], [0.09, 1.34, 31.23]], "largest_force_eV_per_A": 0.017}, "run_times": ["structure search with the learned potential PET-MAD and D3 (96 atoms): 118 s on 16 vCPUs (Intel Xeon).", "r²SCAN+rVV10 potentials and edges of a bulk crystal in our DFT code, 2 runs (2 to 8 atoms): 7 to 9 s each on 16 vCPUs (AMD EPYC, Intel Xeon).", "HSE06 band edges of a bulk crystal in our DFT code, 2 runs (2 to 8 atoms): 9 to 11 s each on 16 vCPUs (AMD EPYC, Intel Xeon).", "r²SCAN+rVV10 relaxation of a slab in our DFT code, 3 runs (48 to 96 atoms): 42 to 456 s each on 16 vCPUs (AMD EPYC, Intel Xeon).", "r²SCAN+rVV10 single point of a slab in our DFT code, 3 runs (48 to 96 atoms): 34 to 117 s each on 16 vCPUs (AMD EPYC, Intel Xeon)."]}